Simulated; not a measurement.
{"material": "amorphous Al₄₆Si₄₅Sr₉ oxynitride with 8% N", "family": "silicate, aluminate and oxynitride glasses", "design": {"Al": 46, "Mg": 0, "Sr": 9, "La": 0, "Y": 0, "Sc": 0, "Ta": 0, "Ti": 0, "nitrogen": 8}, "nominal_atomic_percent": {"Al": 17.59, "Si": 17.21, "Sr": 3.44, "O": 56.82, "N": 4.94}, "method": "One small cell of this glass, which a learned potential quenched from the melt. r²SCAN in the DFT code relaxed the atoms without spin, in a cell whose volume the potential had set, and HSE06 was run on the result. A gap lies between a cell's highest filled and lowest empty levels at Γ, so tail and defect states count. The formation energy is from the elements' crystals and O₂ and N₂ molecules, with no correction. The quench is many orders of magnitude faster than any real melt's, and the glass has no hydrogen or pores, so a deposited film may be denser or lighter. This composition may crystallise, unmix or lose nitrogen when it is really melted.", "check_against_measurements": "None of these values has been checked against measurements.", "atoms_in_the_cell": {"Al": 14, "N": 4, "O": 46, "Si": 14, "Sr": 3}, "shows_crystalline_order": false, "formation_energy_ev_per_atom": -2.86, "r2scan_gap_ev": 4.193, "hse06_gap_ev": 5.205, "relaxation": {"converged": true, "steps": 10, "energy_change_ev": -0.14, "largest_force_left_ev_per_angstrom": 0.02}, "structure_from_the_learned_potential": {"cubic_cell_side_angstrom": 10.259, "positions_angstrom": {"Al": [[7.554, 9.529, 5.945], [7.587, 1.656, 1.344], [4.21, 0.149, 2.021], [4.105, 7.31, 2.132], [1.181, 10.141, 9.102], [3.932, 4.551, 3.325], [2.651, 4.714, 6.005], [8.761, 4.724, 6.129], [0.752, 3.728, 3.737], [5.519, 4.308, 6.212], [4.555, 1.656, 6.514], [9.449, 9.267, 1.362], [6.681, 9.409, 2.874], [1.756, 6.613, 3.914]], "N": [[9.255, 8.976, 5.419], [7.636, 2.505, 3.047], [2.341, 4.548, 7.867], [4.759, 3.19, 7.51]], "O": [[1.109, 1.787, 1.248], [0.003, 10.055, 2.699], [4.095, 1.17, 0.624], [2.069, 4.861, 3.291], [5.111, 5.953, 6.652], [5.469, 9.174, 9.806], [3.918, 3.715, 10.088], [4.405, 3.249, 2.303], [4.745, 6.009, 3.029], [0.573, 3.88, 9.929], [2.184, 6.336, 5.563], [4.2, 7.04, 0.353], [6.537, 8.247, 6.362], [9.14, 7.493, 1.394], [0.752, 1.554, 8.925], [8.601, 6.38, 5.703], [6.663, 7.22, 1.086], [0.304, 9.362, 0.076], [9.981, 3.885, 2.279], [2.67, 0.112, 2.733], [0.604, 9.392, 7.607], [0.327, 1.114, 5.968], [0.031, 6.903, 3.788], [5.753, 2.081, 5.27], [7.063, 0.051, 4.432], [7.794, 10.079, 1.592], [2.43, 7.442, 2.572], [3.007, 1.282, 5.835], [8.369, 0.334, 7.122], [9.34, 4.029, 4.571], [6.297, 2.482, 0.41], [7.836, 5.308, 2.564], [1.482, 3.485, 5.468], [7.215, 4.036, 6.437], [7.714, 7.824, 3.468], [1.248, 1.941, 3.735], [6.292, 6.927, 8.769], [0.572, 6.226, 8.969], [5.03, 8.837, 2.409], [5.127, 0.49, 7.689], [9.793, 4.244, 7.466], [4.093, 4.206, 5.068], [8.882, 2.067, 0.196], [4.356, 8.243, 7.65], [5.655, 0.892, 2.77], [2.886, 9.754, 8.979]], "Si": [[7.844, 6.848, 2.096], [8.559, 3.924, 3.084], [3.667, 3.808, 8.528], [5.669, 7.296, 7.282], [5.647, 7.557, 10.123], [1.244, 0.77, 2.513], [6.539, 1.591, 3.969], [9.091, 7.507, 4.692], [4.434, 9.616, 8.601], [9.854, 10.051, 6.556], [4.712, 2.645, 0.838], [0.691, 4.707, 8.492], [1.603, 1.846, 5.383], [0.225, 2.305, 10.245]], "Sr": [[2.065, 7.485, 7.674], [0.838, 6.113, 1.08], [7.384, 2.325, 8.283]]}}, "structure_relaxed_by_dft": {"cubic_cell_side_angstrom": 10.259, "positions_angstrom": {"Al": [[7.498, 9.507, 6.005], [7.588, 1.657, 1.371], [4.228, 0.137, 2.059], [4.135, 7.29, 2.196], [1.185, 10.204, 9.099], [3.928, 4.532, 3.319], [2.663, 4.727, 6.006], [8.766, 4.734, 6.115], [0.769, 3.759, 3.714], [5.534, 4.214, 6.168], [4.528, 1.626, 6.51], [9.493, 9.289, 1.365], [6.712, 9.407, 2.887], [1.758, 6.627, 3.908]], "N": [[9.205, 8.974, 5.472], [7.633, 2.534, 3.07], [2.358, 4.482, 7.853], [4.827, 3.128, 7.538]], "O": [[1.19, 1.804, 1.245], [0.023, 10.109, 2.696], [4.094, 1.126, 0.644], [2.076, 4.889, 3.263], [5.133, 5.87, 6.592], [5.454, 9.109, 9.733], [3.882, 3.63, 10.075], [4.396, 3.229, 2.291], [4.764, 5.984, 3.082], [0.561, 3.93, 9.938], [2.174, 6.335, 5.562], [4.204, 7.015, 0.43], [6.539, 8.198, 6.465], [9.186, 7.504, 1.389], [0.772, 1.618, 8.958], [8.557, 6.378, 5.671], [6.688, 7.24, 1.069], [0.356, 9.4, 0.091], [9.987, 3.879, 2.259], [2.689, 0.116, 2.776], [0.542, 9.509, 7.605], [0.236, 1.194, 5.933], [0.043, 6.951, 3.815], [5.697, 2.107, 5.238], [7.011, 0.043, 4.477], [7.818, 10.081, 1.604], [2.453, 7.467, 2.588], [2.932, 1.306, 5.902], [8.302, 0.398, 7.106], [9.363, 4.074, 4.547], [6.296, 2.471, 0.422], [7.865, 5.324, 2.55], [1.454, 3.529, 5.467], [7.242, 3.986, 6.407], [7.733, 7.84, 3.451], [1.268, 1.975, 3.742], [6.205, 6.786, 8.788], [0.664, 6.251, 8.934], [5.05, 8.835, 2.447], [5.108, 0.372, 7.573], [9.799, 4.295, 7.469], [4.065, 4.151, 5.062], [8.92, 2.073, 0.261], [4.296, 8.11, 7.655], [5.714, 0.898, 2.726], [2.876, 9.753, 8.912]], "Si": [[7.877, 6.865, 2.077], [8.581, 3.942, 3.079], [3.673, 3.737, 8.513], [5.63, 7.196, 7.295], [5.624, 7.508, 10.123], [1.28, 0.802, 2.519], [6.533, 1.594, 3.971], [9.074, 7.523, 4.694], [4.413, 9.528, 8.528], [9.785, 10.127, 6.544], [4.707, 2.6, 0.844], [0.717, 4.721, 8.49], [1.554, 1.895, 5.4], [0.256, 2.351, 0.034]], "Sr": [[1.939, 7.606, 7.556], [0.921, 6.164, 1.031], [7.424, 2.388, 8.325]]}}, "run_times": ["a learned potential's quench at 7 K/ps in LAMMPS, 4 melts to a run, 4 runs (398 to 400 atoms): 2,632 to 2,789 s each on 4 vCPUs (Intel Xeon).", "a learned potential's quench of 6 small cells in LAMMPS (81 atoms): 232 s on 4 vCPUs (AMD EPYC).", "r²SCAN relaxation, 6 runs (78 to 81 atoms): 20 to 36 s each on 16 vCPUs (AMD EPYC, Intel Xeon).", "r²SCAN single point, 6 runs (78 to 81 atoms): 5 to 8 s each on 16 vCPUs (AMD EPYC, Intel Xeon).", "HSE06 single point, 6 runs (78 to 81 atoms): 13 to 31 s each on 16 vCPUs (AMD EPYC, Intel Xeon)."]}